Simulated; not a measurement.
{"series": "Adsorption of NHx on 4H-SiC(000-1), with one H on each top C atom", "what_changes": "the number of H", "about": "These values are gathered from the members' own records, and the series may have further members that aren't given here. A pair of members is compared in the methods that have both. The methods disagree on it if two put it in opposite orders, each by more than any stated margin, and it's otherwise too close to tell if one is within that margin. Signs are counted likewise. A percentage is null where the mean size is within the margin. Agreement between methods doesn't show that they're right.", "quantities": [{"quantity": "adsorption energy, in eV", "methods_and_checks": ["Plane-wave PAW DFT, with one adsorbate in a periodic slab's cell. A learned potential proposed the poses, r²SCAN+rVV10 relaxed the best, and the other functionals took its lowest structure, which they relaxed again on metals and left as it was elsewhere, so another form may be lower in them. Each value is for the lowest structure found in which the adsorbate stays whole, counted from the clean slab and the free adsorbate, and is negative for binding. A member that reacted in every start, or in effect in its lowest structure, is missing. Reactions weren't searched for and no barrier was calculated, so a member with no remark on a lower product may be only metastable too. Members can also differ in their cell, as each one's coverage shows, and unlike surfaces in their slab's thickness and in how fully they're ended."], "members": [{"member": "N", "note": "1.0 per nm²; N bonded to the surface's Si at 1.74 Å, with 2 Si–C bonds of the slab opened; its class is unchecked against measurements", "r²SCAN+rVV10": -2.15, "rev-vdW-DF2": -2.37, "RPBE-D3": -2.08, "HSE06-D3": -2.23, "ωB97M-V": -2.06}, {"member": "NH2", "note": "1.0 per nm²; N bonded to the surface's Si at 1.76 Å, with 1 Si–C bond of the slab opened; the search also met a lower product of a reaction, at -0.64 eV in r²SCAN+rVV10; its class is unchecked against measurements", "r²SCAN+rVV10": -0.52, "rev-vdW-DF2": -0.54, "RPBE-D3": -0.48, "HSE06-D3": -0.35, "ωB97M-V": -0.4}, {"member": "NH3", "note": "1.0 per nm²; no bond to the surface; its class is unchecked against measurements", "r²SCAN+rVV10": -0.14, "rev-vdW-DF2": -0.13, "RPBE-D3": -0.17, "HSE06-D3": -0.16, "ωB97M-V": -0.15}], "agreement": {"margin": 0.05, "all methods": {"on_each_member's_sign": {"agree": 3, "disagree": 0}, "on_each_pair's_order": {"agree": 3, "disagree": 0}}, "rev-vdW-DF2 against r²SCAN+rVV10": {"on_each_member's_sign": {"agree": 3, "disagree": 0}, "on_each_pair's_order": {"agree": 3, "disagree": 0}, "mean_difference": -0.0767, "mean_absolute_difference_as_percent_of_the_mean_size": 8.9, "mean_absolute_difference_in_changes_between_members_as_percent_of_their_mean_size": 11.4}, "RPBE-D3 against r²SCAN+rVV10": {"on_each_member's_sign": {"agree": 3, "disagree": 0}, "on_each_pair's_order": {"agree": 3, "disagree": 0}, "mean_difference": 0.0267, "mean_absolute_difference_as_percent_of_the_mean_size": 5.0, "mean_absolute_difference_in_changes_between_members_as_percent_of_their_mean_size": 5.0}, "HSE06-D3 against r²SCAN+rVV10": {"on_each_member's_sign": {"agree": 3, "disagree": 0}, "on_each_pair's_order": {"agree": 3, "disagree": 0}, "mean_difference": 0.0233, "mean_absolute_difference_as_percent_of_the_mean_size": 9.6, "mean_absolute_difference_in_changes_between_members_as_percent_of_their_mean_size": 12.4}, "ωB97M-V against r²SCAN+rVV10": {"on_each_member's_sign": {"agree": 3, "disagree": 0}, "on_each_pair's_order": {"agree": 3, "disagree": 0}, "mean_difference": 0.0667, "mean_absolute_difference_as_percent_of_the_mean_size": 7.8, "mean_absolute_difference_in_changes_between_members_as_percent_of_their_mean_size": 6.5}}}]}